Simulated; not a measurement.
{"property": "local vibrational modes of a defect", "host": "zinc-blende GaSb", "formula": "GaSb", "defect": "Si on a site of Sb paired with an interstitial H", "symbol": "Si_Sb–H_i", "charge": "0", "space_group_of_the_host": "F-43m", "series": ["Local modes of an interstitial H paired with another defect, in zinc-blende GaSb", "Local modes of Si_Sb–H_i in zinc-blende GaSb, by charge", "Local modes of Si_Sb–H_i(0) across hosts"], "method": "Every value is calculated by DFT, and not measured, in the plane-wave PAW program VASP 6.6.1, and is in the meta-GGA r²SCAN unless it's under another method's name. The cell has 64 sites, on the lattice of r²SCAN in our DFT code, with a shifted 2×2×2 k-mesh, a cutoff of 500 eV and the PAW files Ga_d_GW, H_GW, Sb_GW and Si. Each run began with a rough one in PBEsol. The form and spin that it starts from were the lowest at this charge in HSE06, in a search of many sites, shapes and spins in our DFT code, on an earlier build, in which this charge is stable for some Fermi levels. That leaves out states whose carrier spreads into the host's bands. Such a search misses a lower form in about 4% of cases. r²SCAN relaxed that start, and moved each light atom (H#1 and Si#2) by ±0.02 Å along three axes. The other force constants began as the perfect supercell's in r²SCAN, with guessed springs for new bonds. Those that a local mode needs were then calculated, by further moves along it, until at least 95% of it lay along calculated moves. That analysis is by our own code. To compare methods, r²SCAN, the screened hybrid HSE06 and the GGAs PBEsol and RPBE were each set to relax the defect in a cell of 64 sites with one k-point, and to move it there along the highest of those modes, up to three (only the highest of a degenerate set), allowing for a small change in their shape. All keep that one lattice. Each method's own would change its values. A stretch's anharmonic levels solve Schrödinger's equation on r²SCAN's curve along that mode alone. That leaves out its coupling to bends, rotation and the neighbours' own motion, which matters most for H between two atoms or in a strong hydrogen bond. There is no dispersion term, spin–orbit coupling, temperature or zero-point expansion of the lattice.", "lab_check": "For modes of H, r²SCAN passed a check against 43 measured lines, mostly stretches, in Si, Ge, III–V and II–VI compounds and oxides. Taking the anharmonic fundamental where one is given, it was 3.3% off on average and 12% at worst, and its changes between defects in one host were 15% off, with the right sign in all 61 that were over 3%. Ten of those stretches have only a harmonic value, which was 5% too high on average. With the same anharmonic shifts, HSE06 was about 4% off (mostly too high), PBEsol 6% (mostly too low) and RPBE 3%. For modes of heavier atoms, r²SCAN passed a check against 45 measured lines in semiconductors, with none in an oxide. It found no mode for one. Its harmonic values of the rest were 2.0% off on average and 9% at worst, and its changes between defects in one host were 8% off, with the right sign in 269 of the 270 that were over 3%. HSE06 was about 2% off, and PBEsol and RPBE 3 to 4% too low. Over both H and heavier atoms, 45 isotope shifts were 4.6% off. Most of the measured lines were read in abstracts, reviews and tables, and no mode in a gap of the host's bands was among them.", "known_error": "No larger cell was tried in this host. In silicon, a cell of this size with this k-mesh mostly gave wavenumbers up to 3% lower than one of 216 sites, and another structure for H beside Pt or Ag. Harder PAW files at 950 eV changed 115 defects' modes by 0.5% on average and 7% at most. Moving every atom changed three defects' by at most 0.2%. A mode near a band's edge can count as local in one cell and not in another, and one can be missed if it's weakly localised, above all in a gap, or if it lies mostly on a displaced neighbour. Under 1,000 cm⁻¹ HSE06's values, which come from its forces, are now and then rough. ", "definitions": "A local mode here lies outside the perfect crystal's phonon bands (over 1% above their top, or in a gap and 2.5% clear of them), and has at least 30% of its kinetic energy on the light atoms and their neighbours. The defect's other atoms may have modes of their own, which are given apart, and only where they were calculated and lie over 2% above the bands. The point group is that of the atoms within about 3 Å of the defect, to 0.05 Å. Modes that it makes degenerate are given as one, at their mean, since the cell's shape and its k-points can split them, and can lower the point group too. Wavenumbers are harmonic unless they're called anharmonic, and are for each element's commonest isotope. Whether a mode shows in infrared absorption or Raman scattering isn't calculated. A light atom's force constants and own wavenumbers are with every other atom held, along its three principal axes, and aren't lines of a spectrum. Its quartiles are those of the wavenumbers among which its kinetic energy along that axis is shared once all atoms move. Inside the host's bands these are rough, since they rest mostly on the perfect crystal's force constants, and are no sharp lines. A small v is a vacancy.", "structure_in_r²SCAN": {"shape": "One H lies between the sites, with 1 Si at 1.56 Å and 1 Ga at 1.77 Å. One Si lies 0.32 Å from a 4-fold site of Sb, with 1 H at 1.56 Å and 3 Ga at 2.42 to 2.43 Å. Those two atoms are 1.56 Å apart.", "point_group": "C3v", "atoms_Å": {"H#1": "0.000 0.000 0.000", "Si#2": "0.902 0.906 0.902", "Ga#3": "-1.025 -1.020 -1.023", "Ga#4": "2.187 -0.700 2.187", "Ga#5": "2.186 2.191 -0.704", "Ga#6": "-0.705 2.191 2.187"}, "largest_force_left_eV/Å": 0.008}, "electrons_in_r²SCAN": {"net_spin_μB": 0, "least_gap_within_one_spin_at_the_k_point_eV": 0.98, "energies_of_other_net_spins_above_it_unrelaxed_with_64_sites_and_one_k_point_eV": {"2 μB": 1.0}}, "top_of_the_host's_phonon_bands_in_r²SCAN": "232 cm⁻¹, from the force constants of a perfect cell of 216 sites. Those lack the long-range field of the longest longitudinal optical waves, which may lie higher, or in a gap. Without that field a gap among the optical bands can also close, and a mode in it then isn't listed.", "local_modes": [{"r²SCAN_wavenumber_cm⁻¹": 1893, "degeneracy": 1, "lies": "716% above the host's phonon bands", "motion": "It mainly stretches Si#2–H#1.", "shares_of_its_kinetic_energy": {"H#1": 0.98}, "moves_for_a_longest_of_1": {"H#1": "-0.58 -0.58 -0.58"}, "changes_of_bonds_with_those_moves": {"H#1–Si#2": 1.02, "H#1–Ga#3": -1.0}, "direction_of_H#1's_move": "0° from a ⟨111⟩ direction", "isotopes_in_r²SCAN": [{"change": "D in place of H at H#1", "wavenumber_cm⁻¹": 1351, "shift_cm⁻¹": -542.7, "ratio_of_H's_to_D's": 1.402}], "anharmonic_in_r²SCAN": {"fundamental_cm⁻¹": "not given, as the stretch pulls on the neighbours too hard for one coordinate to describe it, which makes its harmonic value rough too", "change_in_Si#2–H#1_in_Å_and_energy_in_eV": ["-0.344 1.235", "-0.172 0.234", "0.000 0.000", "0.172 0.173", "0.344 0.710", "0.516 1.859"]}, "by_method_with_64_sites_and_one_k_point_cm⁻¹": {"r²SCAN": 1899, "HSE06": 1903, "PBEsol": 1826, "RPBE": 1894}, "methods'_range_as_%_of_their_mean": 4.1}, {"r²SCAN_wavenumber_cm⁻¹": 442, "degeneracy": 2, "split_in_this_cell_into_cm⁻¹": [442, 441], "lies": "90% above the host's phonon bands", "motion": "H#1 moves across its bonds to Si#2 and Ga#3: a bend, or wag.", "shares_of_its_kinetic_energy": {"H#1": 0.85, "Si#2": 0.13}, "isotopes_in_r²SCAN": [{"change": "D in place of H at H#1", "no_value": "It then mixes with other modes, or no longer counts as local."}, {"change": "³⁰Si in place of ²⁸Si at Si#2", "wavenumber_cm⁻¹": 440, "shift_cm⁻¹": -1.7}], "by_method_with_64_sites_and_one_k_point_cm⁻¹": {"r²SCAN": 461, "HSE06": 451, "PBEsol": 414, "RPBE": 425}, "methods'_range_as_%_of_their_mean": 10.6}, {"r²SCAN_wavenumber_cm⁻¹": 356, "degeneracy": 2, "split_in_this_cell_into_cm⁻¹": [356, 356], "lies": "53% above the host's phonon bands", "shares_of_its_kinetic_energy": {"Si#2": 0.67, "H#1": 0.13, "Ga#4": 0.07, "Ga#5": 0.07, "Ga#6": 0.07}, "isotopes_in_r²SCAN": [{"change": "D in place of H at H#1", "no_value": "It then mixes with other modes, or no longer counts as local."}, {"change": "³⁰Si in place of ²⁸Si at Si#2", "wavenumber_cm⁻¹": 348, "shift_cm⁻¹": -8.1}], "by_method_with_64_sites_and_one_k_point_cm⁻¹": {"r²SCAN": 353, "HSE06": 361, "PBEsol": 339, "RPBE": 349}, "methods'_range_as_%_of_their_mean": 6.5}, {"r²SCAN_wavenumber_cm⁻¹": 301, "degeneracy": 1, "lies": "30% above the host's phonon bands", "shares_of_its_kinetic_energy": {"Si#2": 0.8, "Ga#3": 0.07, "Ga#6": 0.04, "Ga#5": 0.03, "Ga#4": 0.03}, "moves_for_a_longest_of_1": {"H#1": "0.34 0.42 0.36", "Si#2": "0.58 0.58 0.58", "Ga#3": "-0.11 -0.11 -0.11", "Ga#4": "-0.09 0.04 -0.09", "Ga#5": "-0.09 -0.09 0.04", "Ga#6": "0.04 -0.09 -0.09"}, "changes_of_bonds_with_those_moves": {"H#1–Si#2": 0.35, "H#1–Ga#3": 0.84, "Si#2–Ga#5": -0.35, "Si#2–Ga#6": -0.35, "Si#2–Ga#4": -0.35}, "direction_of_Si#2's_move": "0° from a ⟨111⟩ direction", "isotopes_in_r²SCAN": [{"change": "³⁰Si in place of ²⁸Si at Si#2", "wavenumber_cm⁻¹": 293, "shift_cm⁻¹": -8.1}]}], "light_atoms_in_r²SCAN": [{"atom": "H#1", "neighbours_Å": {"Si#2": 1.565, "Ga#3": 1.771}, "angle_between_them_°": 180, "principal_axes": [{"axis": "-0.58 -0.58 -0.58", "force_constant_eV/Å²": 13.1, "own_wavenumber_cm⁻¹": 1878, "quartiles_cm⁻¹": [1890, 1890, 1890]}, {"axis": "-0.79 0.23 0.56", "force_constant_eV/Å²": 0.68, "own_wavenumber_cm⁻¹": 428, "quartiles_cm⁻¹": [440, 440, 440]}, {"axis": "0.19 -0.78 0.59", "force_constant_eV/Å²": 0.67, "own_wavenumber_cm⁻¹": 426, "quartiles_cm⁻¹": [440, 440, 440]}], "harmonic_zero_point_energy_saved_by_D_meV": 49}, {"atom": "Si#2", "neighbours_Å": {"H#1": 1.565, "Ga#5": 2.425, "Ga#6": 2.425, "Ga#4": 2.425}, "principal_axes": [{"axis": "-0.57 -0.59 -0.57", "force_constant_eV/Å²": 13.8, "own_wavenumber_cm⁻¹": 366, "quartiles_cm⁻¹": [300, 300, 300]}, {"axis": "-0.56 -0.23 0.79", "force_constant_eV/Å²": 11.6, "own_wavenumber_cm⁻¹": 335, "quartiles_cm⁻¹": [360, 360, 360]}, {"axis": "-0.60 0.78 -0.20", "force_constant_eV/Å²": 11.5, "own_wavenumber_cm⁻¹": 335, "quartiles_cm⁻¹": [360, 360, 360]}]}], "bonds_by_method_with_64_sites_and_one_k_point_Å": {"H#1–Si#2": {"r²SCAN": 1.56, "HSE06": 1.557, "PBEsol": 1.58, "RPBE": 1.559}}, "host_crystal": {"primitive_cell_Å": ["3.0663 -3.0663 0.0000", "-3.0662 0.0000 -3.0659", "3.0663 3.0663 0.0000"], "supercell_matrices": {"64 sites": [[2, 4, 2], [2, 0, 2], [2, 0, -2]]}}, "run_times": ["r²SCAN relaxation, force constants and local modes, in VASP, in the small cell, on a 2×2×2 k-mesh (65 atoms): 6,100 s on 32 vCPUs (Intel Xeon).", "r²SCAN relaxation and displacements, in VASP, in the small cell (65 atoms): 1,377 s on 16 vCPUs (AMD EPYC).", "HSE06 relaxation and displacements, in VASP, in the small cell (65 atoms): 2,648 s on 32 vCPUs (Intel Xeon).", "PBEsol relaxation and displacements, in VASP, in the small cell (65 atoms): 607 s on 16 vCPUs (AMD EPYC).", "RPBE relaxation and displacements, in VASP, in the small cell (65 atoms): 680 s on 16 vCPUs (AMD EPYC).", "r²SCAN single point at another spin, in VASP, in the small cell (65 atoms): 142 s on 32 vCPUs (AMD EPYC)."]}